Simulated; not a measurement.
{"reaction": "Al(CH3)2Cl + SiH3N(CH3)2 → Al(N(CH3)2)(CH3)2 + SiH3Cl", "what": "Exchange of ligands in the gas: Cl on Al changes places with N(CH3)2 on the Si of SiH3N(CH3)2.", "about": "One reaction of two uncharged molecules in the gas. The first is a precursor for atomic layer or chemical vapour deposition, a fragment of one or the product of its earlier exchanges, and the other a co-reactant, etchant, by-product or radical that it may meet. Such reactions run where doses overlap, and are only analogues of those on a surface. The reaction was listed by rule, so the same pair may react faster in another way, and its molecules may never have been made. Each is taken as a monomer, though some, such as BH3 and many of Al's, dimerise. Formulas show which atoms are joined, and no multiple bonds.", "method": {"program": "PySCF 2.15.1, in Gaussian basis sets with density fitting. Elements beyond Kr have scalar-relativistic core potentials, and lighter ones no relativity.", "search": "The learned potential OrbMol-v2 searched each molecule's shapes, conformers and spins. It sought the path from random guesses with the bonds half made, and by drawing the free molecules together, and followed each saddle down on both sides. Isomers of one complex are taken to interconvert freely.", "structures": "The lowest few forms of each molecule and the lowest path's saddles were relaxed in ωB97X-D3(BJ), in def2-TZVP with def2-SVP on C and H. So were that path's intermediates, and the reactants' complex and the deepest one where the potential binds them by over 34 kJ/mol, in one whole spin. That functional also gave the harmonic vibrations (by finite differences), the dipoles, the Mayer bond orders and the Hirshfeld charges, whose free atoms are spherical, spin-restricted Hartree–Fock ones.", "energies": "Single points on those structures in def2-TZVPD, with no counterpoise correction. ωB97M-V is the main method, and each molecule has the spin that is lowest in it. Open shells are unrestricted, and so is a singlet saddle, pair's complex or molecule with a partly filled d shell, where ωB97X-D3(BJ) finds that lower. Those states were tested for stability only in that functional, from which the others start. The d⁰ molecules of Cr, Ru and Os were tested too, unless a doubt says otherwise, but are taken as open shells only where all four functionals prefer that by 8 kJ/mol or more, since exact exchange favours it. Other singlet molecules are restricted and untested. r²SCAN has no exact exchange, and usually puts barriers too low. Spin–orbit coupling is left out, but for the levels of free O, OH and halogen atoms, which are from separate first-order PBE0 runs in our DFT code.", "CCSD(T)": "On restricted Hartree–Fock orbitals with a frozen core, in def2-TZVPP, plus MP2's change on going to def2-QZVPP. It isn't extrapolated to a complete basis. Transition metals' outer s and p shells, and the d shells of Ga to Br and In to I, are correlated in these valence bases with no counterpoise correction, which overbinds their saddles and complexes (by up to 26 kJ/mol, or 39%, in a few tests in MP2).", "thermal_terms": "Ideal gases at 1 bar, of rigid rotors with unscaled harmonic vibrations, each in one conformer. The entropy of modes under about 100 cm⁻¹ is damped by Grimme's formula. All the methods share these terms.", "rates": "Transition-state theory from the free reactants over each saddle, with Eckart's tunnelling. That is in series with their meeting, as hard spheres 5 Å across, and with the products' parting, by detailed balance with such a meeting (or for a single product, with its falling apart at kT/h). They're forward rates, in the limit of high pressure, with any complex in a steady state. An error of 10 kJ/mol changes one eightfold at 300 °C. The shared entropies' error can be tenfold too, and isn't in the spread."}, "known_errors": ["Against measurements on small molecules, ωB97M-V missed three of our five marks. Its reaction enthalpies are off by 7 kJ/mol on average (8%) in 27 cases with no transition metal, which passed, and by 20 (24%) in 14 with one, which missed. Its 16 rates of abstraction are off threefold on average, which passed. Its 12 other rates are off twentyfold, and their changes between like cases by 106%, which missed. The worst are its only two of transition metals: Ti(NMe2)4 with NH3 is ten million times too slow, for no known reason, and Fe(CO)4 with H2, which changes spin, 20,000 times too fast. Its 20 activation energies are off by 7 kJ/mol (42%), which missed. In that order CCSD(T), which lacks that Ti case, is off by 6%, 16%, elevenfold, eightfold and 21%. Four more cases have no calculated rate. Nearly all the rates are of silanes and germanes, and none is of Mo, W, Ru, Rh or Ir, nor of an exchange between centres, a silylation, an addition to an oxo or a transfer of O.", "In 47 random cases with a rate, most of them small, a separate search from other random starts gave one over ten times higher in 1 (2%), by 300,000 times, and over ten times lower in 2.", "DFT refines only the potential's lowest saddle for a stage, unless that fails. "], "molecules": {"Al(CH3)2Cl": {"spin": "singlet", "reacting_bonds": ["Al–Cl 2.11 Å, order 1.14"], "charges_e": ["Al +0.58"], "dipole_D": 2.18, "symmetry_number": 2}, "SiH3N(CH3)2": {"spin": "singlet", "reacting_bonds": ["Si–N 1.72 Å, order 1.11"], "charges_e": ["Si +0.34"], "dipole_D": 1.06, "symmetry_number": 1}, "Al(N(CH3)2)(CH3)2": {"spin": "singlet", "reacting_bonds": ["Al–N 1.78 Å, order 1.14"], "charges_e": ["Al +0.57"], "dipole_D": 0.17, "symmetry_number": 2}, "SiH3Cl": {"spin": "singlet", "reacting_bonds": ["Si–Cl 2.05 Å, order 1.13"], "charges_e": ["Si +0.34"], "dipole_D": 1.34, "symmetry_number": 3}}, "reaction_enthalpy_at_298_K_kJ_mol": {"ωB97M-V": 34.0, "PW6B95-D3(BJ)": 33.2, "PBE0-D3(BJ)": 34.1, "r²SCAN-D4": 32.4, "CCSD(T)": 32.7, "range": "1.7 kJ/mol, 5% of their mean size", "signs": "agree"}, "of_which_zero_point_kJ_mol": 0.1, "reaction_entropy_at_298_K_J_mol_K": -25.5, "ωB97M-V_reaction_free_energy_at_1_bar_kJ_mol": {"100 °C": 43.5, "200 °C": 46.1, "300 °C": 48.6, "400 °C": 51.1}, "paths": [{"whole_spin": "singlet", "tries": 64, "path": "The lowest found. A lower one may exist.", "stages": [{"no_barrier": "On the potential the free products can fall together into the reactants' complex with no barrier. ωB97X-D3(BJ) single points at 18 places on that approach, from +3 to -175 kJ/mol over those molecules in their lowest spins, show none over 4 kJ/mol, though one between two of them wouldn't show, and that functional and basis tend to bind more than ωB97M-V does."}], "lowest_complexes_found": [{"what": "the reactants' complex", "enthalpy_over_the_free_reactants_at_298_K_kJ_mol": {"ωB97M-V": -112.7, "PW6B95-D3(BJ)": -109.0, "PBE0-D3(BJ)": -109.0, "r²SCAN-D4": -109.4, "range": "3.7 kJ/mol, 3% of their mean size", "signs": "agree"}, "entropy_at_298_K_J_mol_K": -200.5, "parting": ["Al–Cl 2.17 Å, order 0.97", "Si–N 1.80 Å, order 0.86"], "forming": ["Al–N 2.04 Å, order 0.49", "Si–Cl 3.25 Å, order 0.07"], "charge_on_the_first_reactants_atoms_e": -0.29}]}], "rates": {"no_saddle": "The methods enter only by the reaction's free energy, so their agreement says nothing of the rate's error.", "°C": [100, 200, 300, 400], "log10_rate_constant_cm3_per_molecule_and_s": {"ωB97M-V": [-15.6, -14.5, -13.8, -13.3], "PW6B95-D3(BJ)": [-15.4, -14.4, -13.7, -13.2], "PBE0-D3(BJ)": [-15.6, -14.5, -13.8, -13.3], "r²SCAN-D4": [-15.3, -14.3, -13.6, -13.2], "CCSD(T)": [-15.4, -14.3, -13.7, -13.2], "range": [0.3, 0.2, 0.2, 0.1]}, "ωB97M-V_log10_chance_per_collision": [-6.1, -5.1, -4.4, -4.0], "ωB97M-V_limited_at_300_°C_by": "the products' parting, so this is only a ceiling, and the need to line up can make the real rate far lower"}, "run_times": ["search over shapes, conformers and spins, with the learned potential OrbMol-v2, 4 runs (5 to 18 atoms): 12 to 38 s each on 4 vCPUs (AMD EPYC).", "ωB97X-D3(BJ) relaxations and vibrations, and single points in four functionals, in PySCF, 3 runs (5 to 13 atoms): 37 to 245 s each on 4 vCPUs (AMD EPYC).", "ωB97X-D3(BJ) relaxations and vibrations, and single points in four functionals, in PySCF (18 atoms): 494 s on 8 vCPUs (Intel Xeon).", "search for a reaction's path, with the learned potential OrbMol-v2 (23 atoms): 1,026 s on 16 vCPUs (AMD EPYC).", "ωB97X-D3(BJ) single points along a path, in PySCF (23 atoms): 248 s on 8 vCPUs (Intel Xeon).", "ωB97X-D3(BJ) relaxation of a complex, its vibrations, and single points in four functionals, in PySCF (23 atoms): 1,648 s on 8 vCPUs (AMD EPYC).", "CCSD(T) in a triple-zeta basis, and MP2 in that and a quadruple-zeta one, in PySCF, 2 runs (10 to 13 atoms): 167 to 349 s each on 8 vCPUs (AMD EPYC).", "CCSD(T) in a triple-zeta basis, and MP2 in that and a quadruple-zeta one, in PySCF (18 atoms): 1,502 s on 16 vCPUs (AMD EPYC).", "CCSD(T) in a triple-zeta basis, and MP2 in that and a quadruple-zeta one, in PySCF (5 atoms): 24 s on 4 vCPUs (AMD EPYC)."]}